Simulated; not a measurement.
{"material": "amorphous As₁₉Ge₆Se₇₅", "family": "chalcogenide glasses", "design": {"Ge": 6, "As": 19, "Sb": 0, "Si": 0, "Ga": 0, "chalcogens": {"Se": 100}}, "nominal_atomic_percent": {"As": 19, "Ge": 6, "Se": 75.0}, "method": "One small cell of this glass, which a learned potential quenched from the melt. r²SCAN-D3 in the DFT code relaxed the atoms without spin, in a cell whose volume the potential had set, and HSE06 was run on the result. A gap lies between a cell's highest filled and lowest empty levels at Γ. The gap without tail states leaves about four orbitals per hundred atoms out of each band. The formation energy is from the elements' crystals, with no correction. The quench is many orders of magnitude faster than any real melt's, and the glass has no hydrogen or pores, so a deposited film may be denser or lighter. This composition may crystallise or unmix when it is really melted. In tests r²SCAN-D3 lowered the potential's resting cells by 20 to 75 meV/atom, so the potential's structures are approximate.", "check_against_measurements": "None of these values has been checked against measurements.", "atoms_in_the_cell": {"As": 16, "Ge": 5, "Se": 62}, "shows_crystalline_order": false, "formation_energy_ev_per_atom": -0.031, "r2scan_gap_ev": 1.31, "r2scan_gap_without_tail_states_ev": 1.732, "hse06_gap_ev": 1.899, "hse06_gap_without_tail_states_ev": 2.306, "relaxation": {"converged": true, "steps": 26, "energy_change_ev": -3.786, "largest_force_left_ev_per_angstrom": 0.039}, "structure_from_the_learned_potential": {"cubic_cell_side_angstrom": 13.742, "positions_angstrom": {"As": [[7.983, 5.68, 6.591], [11.353, 10.225, 2.234], [9.731, 7.299, 1.881], [9.292, 3.223, 4.074], [6.108, 2.57, 7.221], [4.922, 6.266, 5.348], [0.59, 0.12, 12.919], [12.534, 9.379, 9.872], [10.956, 11.208, 7.265], [4.525, 0.022, 8.562], [12.258, 3.058, 13.264], [1.165, 3.82, 9.413], [11.286, 2.054, 6.8], [6.21, 11.392, 0.834], [4.078, 8.016, 11.688], [0.674, 2.841, 3.931]], "Ge": [[0.134, 13.113, 6.07], [10.177, 7.499, 8.726], [13.44, 10.429, 13.071], [8.251, 13.433, 8.503], [7.338, 8.369, 13.021]], "Se": [[2.848, 9.112, 4.399], [3.946, 10.068, 10.382], [5.25, 0.459, 2.876], [8.283, 2.496, 12.017], [13.679, 1.635, 6.799], [2.107, 7.165, 3.323], [6.733, 4.532, 0.847], [8.346, 2.039, 8.002], [11.262, 11.144, 13.723], [9.064, 7.851, 6.646], [4.942, 6.072, 0.861], [9.913, 13.232, 10.214], [5.855, 6.236, 7.589], [6.154, 3.297, 12.657], [2.429, 1.267, 11.752], [12.433, 1.144, 11.837], [0.512, 4.478, 2.106], [6.081, 8.085, 1.314], [7.078, 5.729, 4.342], [11.074, 4.848, 4.253], [9.034, 9.54, 2.459], [11.966, 12.011, 5.216], [6.325, 12.458, 9.497], [5.165, 2.215, 9.405], [2.829, 4.599, 10.99], [10.933, 4.077, 9.79], [1.065, 10.118, 1.276], [12.532, 7.429, 8.417], [0.489, 0.642, 2.89], [2.589, 11.947, 1.178], [12.065, 7.938, 1.893], [0.845, 3.215, 0.183], [9.406, 2.943, 1.656], [2.979, 11.247, 7.064], [2.421, 4.008, 7.324], [9.458, 7.291, 13.229], [0.594, 11.925, 11.475], [3.82, 2.164, 2.136], [11.567, 4.48, 6.517], [3.104, 3.028, 4.186], [8.796, 12.078, 6.64], [4.157, 11.367, 13.269], [9.145, 5.639, 9.854], [0.893, 11.91, 7.958], [10.648, 1.319, 4.618], [1.51, 1.418, 9.624], [5.092, 8.652, 4.885], [2.983, 6.726, 9.966], [8.179, 0.201, 12.314], [5.361, 0.456, 6.327], [1.799, 13.084, 4.382], [1.93, 6.282, 6.945], [11.825, 12.858, 8.805], [6.543, 0.085, 0.847], [10.089, 9.401, 10.138], [0.688, 6.162, 4.919], [11.429, 1.741, 1.519], [6.33, 7.326, 11.127], [13.276, 8.346, 11.924], [7.535, 10.735, 12.66], [3.221, 9.213, 8.314], [12.509, 4.938, 11.245]]}}, "structure_relaxed_by_dft": {"cubic_cell_side_angstrom": 13.742, "positions_angstrom": {"As": [[8.02, 5.772, 6.618], [12.123, 9.625, 2.446], [9.802, 7.203, 1.904], [8.949, 3.166, 4.518], [6.21, 2.397, 6.872], [4.944, 6.209, 5.219], [0.755, 0.393, 12.944], [12.509, 9.469, 9.876], [10.674, 11.176, 7.207], [4.567, 0.255, 8.936], [12.374, 3.401, 13.34], [1.133, 4.136, 9.065], [11.251, 1.975, 6.793], [6.024, 10.84, 1.079], [4.198, 8.19, 11.45], [1.555, 2.873, 3.966]], "Ge": [[0.102, 13.004, 5.977], [10.121, 7.557, 8.851], [13.711, 10.482, 13.056], [8.264, 13.628, 8.747], [7.383, 8.074, 12.99]], "Se": [[2.685, 9.145, 4.291], [3.932, 10.197, 10.185], [5.452, 13.307, 3.419], [8.139, 3.085, 12.053], [13.641, 1.589, 6.47], [1.836, 7.229, 3.209], [5.034, 3.866, 0.348], [8.369, 2.145, 7.996], [11.758, 11.051, 0.507], [8.955, 7.978, 6.85], [4.314, 6.087, 0.157], [10.079, 13.272, 10.24], [5.78, 5.982, 7.499], [5.835, 3.275, 11.949], [2.378, 1.539, 11.479], [12.36, 1.224, 12.281], [0.514, 4.38, 2.378], [5.946, 7.471, 1.099], [7.215, 6.18, 4.366], [10.756, 4.771, 4.206], [9.759, 9.44, 2.894], [11.87, 11.976, 5.173], [6.471, 13.182, 10.207], [4.869, 2.673, 8.834], [2.673, 4.775, 10.862], [11.037, 4.106, 9.853], [1.711, 9.809, 0.796], [12.47, 7.406, 8.605], [0.742, 0.921, 2.87], [2.674, 11.91, 1.143], [12.205, 7.283, 1.732], [0.961, 3.619, 0.18], [8.089, 2.838, 2.335], [3.271, 11.464, 6.982], [2.636, 4.3, 7.152], [9.61, 7.314, 13.235], [0.549, 12.177, 11.512], [4.36, 1.133, 1.956], [11.406, 4.44, 6.438], [3.979, 2.882, 3.447], [8.447, 12.07, 6.946], [4.474, 12.043, 13.387], [9.211, 5.599, 9.947], [1.06, 11.869, 7.846], [10.398, 1.252, 4.676], [1.229, 1.714, 9.425], [4.95, 8.521, 4.542], [2.885, 6.954, 9.876], [8.403, 0.974, 13.129], [5.436, 0.106, 6.691], [1.699, 12.987, 4.192], [1.83, 6.478, 6.737], [11.655, 12.938, 8.557], [7.273, 12.614, 2.173], [10.055, 9.542, 10.139], [0.346, 6.527, 4.92], [9.756, 1.566, 1.163], [6.477, 7.402, 10.911], [13.379, 8.469, 11.855], [7.652, 10.462, 13.129], [3.851, 9.434, 7.9], [12.662, 4.831, 11.363]]}}, "run_times": ["a learned potential's quench at 0.5 K/ps in LAMMPS, 4 melts to a run, 4 runs (400 atoms): 6,882 to 7,245 s each on 4 vCPUs (AMD EPYC).", "a learned potential's quench of 6 small cells in LAMMPS (83 atoms): 278 s on 4 vCPUs (AMD EPYC).", "r²SCAN-D3 relaxation, 6 runs (78 to 83 atoms): 254 to 652 s each on 16 vCPUs (AMD EPYC, Intel Xeon).", "r²SCAN-D3 single point, 6 runs (78 to 83 atoms): 10 to 30 s each on 16 vCPUs (AMD EPYC, Intel Xeon).", "HSE06 single point, 6 runs (78 to 83 atoms): 36 to 70 s each on 16 vCPUs (AMD EPYC, Intel Xeon)."]}